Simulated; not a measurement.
{"series": "Defects on a site of B in zinc-blende BAs, at the charge -2", "what_changes": "the guest", "about": "These values are gathered from the members' own records, and the series may have further members that aren't given here. A pair of members is compared in the methods that have both. The methods disagree on it if two put it in opposite orders, each by more than any stated margin, and it's otherwise too close to tell if one is within that margin. Signs are counted likewise. A percentage is null where the mean size is within the margin. Agreement between methods doesn't show that they're right.", "quantities": [{"quantity": "the relaxation volume with the Fermi level tied to the valence band's edge, in Å³", "methods_and_checks": ["Plane-wave PAW DFT, from supercells' stresses, with each method on its own lattice. Against measurements, and as a share of their mean size, HSE06 missed the volumes of 12 dopants in Si, Ge, GaAs and diamond by 20% on average, the pressure shifts of 16 levels in Si, Ge, GaAs and InP by 19%, and the traceless dipoles of 6 defects in Si and diamond by 26%, with every clear sign right. Most of those levels' shifts are largely the band's own. No other host was checked, and so no oxide or nitride."], "members": [{"member": "Cu on a site of B", "HSE06": 11.6, "DD-r²SCAN": 11.3, "r²SCAN": 11.2}, {"member": "Ni on a site of B", "HSE06": 10.8, "DD-r²SCAN": 10.3, "r²SCAN": 9.8}, {"member": "a vacancy of B", "HSE06": -1.8, "DD-r²SCAN": -1.5, "r²SCAN": -1.6}], "agreement": {"margin": 0.7, "all methods": {"on_each_member's_sign": {"agree": 3, "disagree": 0}, "on_each_pair's_order": {"agree": 3, "disagree": 0}}, "DD-r²SCAN against HSE06": {"on_each_member's_sign": {"agree": 3, "disagree": 0}, "on_each_pair's_order": {"agree": 3, "disagree": 0}, "mean_difference": -0.167, "mean_absolute_difference_as_percent_of_the_mean_size": 4.5, "mean_absolute_difference_in_changes_between_members_as_percent_of_their_mean_size": 6.0}, "r²SCAN against HSE06": {"on_each_member's_sign": {"agree": 3, "disagree": 0}, "on_each_pair's_order": {"agree": 3, "disagree": 0}, "mean_difference": -0.4, "mean_absolute_difference_as_percent_of_the_mean_size": 6.6, "mean_absolute_difference_in_changes_between_members_as_percent_of_their_mean_size": 9.0}}}]}